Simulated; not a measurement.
{"formula": "TlGd(CO3)2", "space_group": "C2/c", "property": "refractive index and optical absorption", "method": {"name": "r²SCAN by independent particles, moved to HSE06's gap, without excitons, local fields, phonons or spin–orbit coupling", "program": "dft", "known_error": "We have no test on magnets, and in our tests on 54 other crystals with direct gaps over 1.2 eV, it missed the refractive index measured below the gap by 3% on average."}, "notes": ["Spin–orbit coupling, which is left out, narrows the band gap by an estimated 0.13 eV, and may move the onsets by as much.", "The remaining notes are on the crystal's structure and ground state.", "The gap in r²SCAN is typically 20 to 30% too narrow, by our tests.", "With spin–orbit coupling a gap in r²SCAN is usually too narrow, so it needn't be nearer the real one than the gap without.", "r²SCAN can choose the wrong magnetic order, or give one to a crystal that really has none."], "caution": "The crystal's structure or ground state is in some doubt; see the notes after the results.", "values": {"refractive_index_at_long_wavelengths": 1.77, "electronic_permittivity": 3.14, "refractive_index_at_589_nm": 1.79, "refractive_index_at_589_nm_by_polarisation": {"at 20° from c": 1.72, "along b": 1.81, "at 42° from a": 1.85}, "birefringence_at_long_wavelengths": 0.123, "birefringence_at_589_nm": 0.13, "abbe_number": 50, "onset_of_direct_absorption_at_1_per_μm_eV": 6.11, "onset_above_band_gap_eV": 0.41, "onset_of_direct_absorption_at_10_per_μm_eV": 6.87, "direct_absorption_at_589_nm_per_μm": 0, "efficiency_of_an_ideal_solar_cell_0.5_μm_thick_by_direct_absorption_percent": 0.0}, "structure": {"cell": {"a": 8.849, "b": 9.452, "c": 7.11, "beta": 111.29}, "sites": [["Tl", "4e", 0, 0.1092, 0.25], ["Gd", "4e", 0, 0.5992, 0.25], ["C", "8f", 0.2273, 0.3779, 0.2519], ["O", "8f", 0.0854, 0.3812, 0.1062], ["O", "8f", 0.1719, 0.22, 0.7342], ["O", "8f", 0.2433, 0.0211, 0.6186]], "relaxed_in": "r²SCAN", "starting_structure": "a guess, made by putting other elements into another crystal's structure, and relaxing or resizing it with learned potentials"}, "ground_state": {"method": "r²SCAN", "program": "dft", "energy_above_hull_meV_per_atom": 0, "magnetic_order": "antiferromagnetic", "kind_of_order_is_decided_in_this_method": false}, "notes_on_the_results": {"notes": ["Every transition is moved up by 1.76 eV, which makes the least direct gap 5.99 eV, as in HSE06. The band gap in HSE06 is 5.71 eV, and without phonons nothing is absorbed between the two.", "The transition across r²SCAN's least direct gap, at Γ, is forbidden or nearly so: its Kane energy 2|p|²/m is under 0.01 eV. The first transition at that point whose mean Kane energy is 1 eV or more lies 2.04 eV higher.", "Some polarisation reaches 1 per μm at 6.09 eV, and at 6.17 eV all of them do, a spread of 0.08 eV. The first polarisation lies at 46° from a and the last at 15° from a, 61° apart.", "Up to 13 eV, the mean ε₂, smoothed by 0.1 eV, has a peak of 5.5 at 8.9 eV.", "In a magnet one shift for all transitions is crude, and those within an ion's own shell, which colour many such crystals, are missing. Local fields, which are strong in a molecule or a molecular ion, would lower the index most along its bonds, and can halve the birefringence, though they hardly changed a carbonate's. If p, d or f levels of Tl form a band edge, spin–orbit coupling mixes them, which can brighten a weak or forbidden transition, though not one that parity forbids, and can shrink the spread between polarisations. r²SCAN misplaces the f levels of Gd, so the transitions from or to them are unreliable.", "The onsets share the error of HSE06's gap. In our tests on crystals other than halides to which it gave 4 to 6 eV, HSE06 missed 14 measured band gaps by 0.4 eV on average, nearly always too narrow, and 28 edges of absorption by as much, either way.", "The remaining notes are on the crystal's structure and ground state.", "The magnetic order is undecided, since the lowest states are too close to rank with confidence."]}, "run_times": {"this_property": ["HSE06 single point with band energies (20 atoms, 18 k-points, bands at 8 k-points, spin-polarised): 99 s on 16 vCPUs (Intel Xeon).", "r²SCAN single point with independent-particle optics (20 atoms, 144 k-points, 159 bands, k·p interpolation between the k-points, spin-polarised): 2.5 min on 16 vCPUs (AMD EPYC).", "r²SCAN single point with independent-particle optics (20 atoms, 144 k-points, 1 k-point for the optics, 59 empty bands, spin-polarised): 2.1 min on 16 vCPUs (Intel Xeon).", "Together these used 1.7 vCPU-hours."]}}